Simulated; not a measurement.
{"formula": "YScSn", "space_group": "I4/mmm", "property": "magnetic ground state among collinear orders", "method": {"name": "r²SCAN", "program": "dft", "known_error": "On metals with no moment on V to Ni or in an f shell in our tests, it told rightly whether a magnet has a net moment or is an antiferromagnet in 4 of 7, gave moments to 7 of 18 that have no magnetic order, and made weak magnets' moments several times too large. Its competing phases and elements may have used any of our builds. Put on one zero, their energies agreed within 0.13 meV per atom in nine of ten, but about one magnetic run in fifty ended in another state."}, "notes": ["The moments are spins alone, and a site's is that within a sphere whose radius is about 0.4 of its atom's shortest bond.", "The values with spin–orbit coupling rest on a further run, with no atom moved and the spins started along c. All the others leave it out.", "The polarisation is averaged over about 0.1 eV."], "caution": "Some of these results are doubtful; see the notes after them.", "structure": {"cell": {"a": 4.44, "c": 16.196}, "sites": [["Y", "4e", 0, 0, 0.1743], ["Sc", "4c", 0, 0.5, 0], ["Sn", "4e", 0, 0, 0.3701]], "relaxed_in": "r²SCAN", "starting_structure": "a guess, made by putting other elements into another crystal's structure, and relaxing or resizing it with learned potentials"}, "values": {"magnetic_order": "ferromagnetic", "kind_of_order_is_decided_in_this_method": true, "net_moment_μB_per_formula_unit": 0.89, "magnetisation_T": 0.13, "site_moments_μB": {"Y": 0.19, "Sc": 0.33, "Sn": -0.05}, "spin_polarisation_at_fermi_level_percent": 60, "with_spin_orbit": {"sizes_of_spin_moments_μB": {"Y": 0.19, "Sc": 0.33}, "net_spin_moment_μB_per_formula_unit": 0.89}, "without_it_on_the_same_k_points": {"sizes_of_spin_moments_μB": {"Y": 0.19, "Sc": 0.33}, "net_spin_moment_μB_per_formula_unit": 0.89}, "list_of_orders": [{"order": "parallel spins", "energy_meV_per_magnetic_atom": 0}, {"order": "spins opposed in half of the Sc–Sc pairs at 4.44 Å (no moment on Y and 0.5 μB on only half of the Sc)", "energy_meV_per_magnetic_atom": 15.7}, {"order": "another order (no moment on Y)", "energy_meV_per_magnetic_atom": 17.6}, {"order": "no moments", "energy_meV_per_magnetic_atom": 22}]}, "ground_state": {"method": "r²SCAN", "program": "dft", "energy_above_hull_meV_per_atom": 0}, "notes_on_the_results": {"notes": ["By their coarse meshes of k-points, the list's energies can be several meV off.", "Learned potentials relaxed some other structures of this formula and put them higher, and DFT didn't calculate them, so one may still be lower.", "DFT often gives a metal weak moments that the real one lacks, so this one's may not be real.", "This is the lowest state found from ten collinear starts. The list's distances and energies, per Y or Sc atom, are from rougher runs with fewer k-points, on the structure relaxed from parallel spins. With the two compared states relaxed and with the full k-points, the best other state lies 13.3 meV per Y or Sc atom higher."]}}